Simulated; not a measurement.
{"reaction": "MoO2I2 + Si2H6 → MoO2(SiH3)I + SiH3I", "what": "Silylation in the gas: I on Mo changes places with SiH3 on the Si of Si2H6.", "about": "One reaction of two uncharged molecules in the gas. The first is a precursor for atomic layer or chemical vapour deposition, a fragment of one or the product of its earlier exchanges, and the other a co-reactant, etchant, by-product or radical that it may meet. Such reactions run where doses overlap, and are only analogues of those on a surface. The reaction was listed by rule, so the same pair may react faster in another way, and its molecules may never have been made. Each is taken as a monomer, though some, such as BH3 and many of Al's, dimerise. Formulas show which atoms are joined, and no multiple bonds.", "method": {"program": "PySCF 2.15.1, in Gaussian basis sets with density fitting. Elements beyond Kr have scalar-relativistic core potentials, and lighter ones no relativity.", "search": "The learned potential OrbMol-v2 searched each molecule's shapes, conformers and spins. It sought the path from random guesses with the bonds half made, and by drawing the free molecules together, and followed each saddle down on both sides. Isomers of one complex are taken to interconvert freely.", "structures": "The lowest few forms of each molecule and the lowest path's saddles were relaxed in ωB97X-D3(BJ), in def2-TZVP with def2-SVP on C and H. So were that path's intermediates, and the reactants' complex and the deepest one where the potential binds them by over 34 kJ/mol, in one whole spin. That functional also gave the harmonic vibrations (by finite differences), the dipoles, the Mayer bond orders and the Hirshfeld charges, whose free atoms are spherical, spin-restricted Hartree–Fock ones.", "energies": "Single points on those structures in def2-TZVPD, with no counterpoise correction. ωB97M-V is the main method, and each molecule has the spin that is lowest in it. Open shells are unrestricted, and so is a singlet saddle, pair's complex or molecule with a partly filled d shell, where ωB97X-D3(BJ) finds that lower. Those states were tested for stability only in that functional, from which the others start. The d⁰ molecules of Cr, Ru and Os were tested too, unless a doubt says otherwise, but are taken as open shells only where all four functionals prefer that by 8 kJ/mol or more, since exact exchange favours it. Other singlet molecules are restricted and untested. r²SCAN has no exact exchange, and usually puts barriers too low. Spin–orbit coupling is left out, but for the levels of free O, OH and halogen atoms, which are from separate first-order PBE0 runs in our DFT code.", "CCSD(T)": "On restricted Hartree–Fock orbitals with a frozen core, in def2-TZVPP, plus MP2's change on going to def2-QZVPP. It isn't extrapolated to a complete basis. Transition metals' outer s and p shells, and the d shells of Ga to Br and In to I, are correlated in these valence bases with no counterpoise correction, which overbinds their saddles and complexes (by up to 26 kJ/mol, or 39%, in a few tests in MP2).", "thermal_terms": "Ideal gases at 1 bar, of rigid rotors with unscaled harmonic vibrations, each in one conformer. The entropy of modes under about 100 cm⁻¹ is damped by Grimme's formula. All the methods share these terms."}, "known_errors": ["Against measurements on small molecules, ωB97M-V missed three of our five marks. Its reaction enthalpies are off by 7 kJ/mol on average (8%) in 27 cases with no transition metal, which passed, and by 20 (24%) in 14 with one, which missed. Its 16 rates of abstraction are off threefold on average, which passed. Its 12 other rates are off twentyfold, and their changes between like cases by 106%, which missed. The worst are its only two of transition metals: Ti(NMe2)4 with NH3 is ten million times too slow, for no known reason, and Fe(CO)4 with H2, which changes spin, 20,000 times too fast. Its 20 activation energies are off by 7 kJ/mol (42%), which missed. In that order CCSD(T), which lacks that Ti case, is off by 6%, 16%, elevenfold, eightfold and 21%. Four more cases have no calculated rate. Nearly all the rates are of silanes and germanes, and none is of Mo, W, Ru, Rh or Ir, nor of an exchange between centres, a silylation, an addition to an oxo or a transfer of O.", "In 47 random cases with a rate, most of them small, a separate search from other random starts gave one over ten times higher in 1 (2%), by 300,000 times, and over ten times lower in 2.", "DFT refines only the potential's lowest saddle for a stage, unless that fails. "], "molecules": {"MoO2I2": {"spin": "singlet", "reacting_bonds": ["Mo–I 2.57 Å, order 1.12"], "charges_e": ["Mo +0.75"], "dipole_D": 1.74, "symmetry_number": 2}, "Si2H6": {"spin": "singlet", "reacting_bonds": ["Si–Si 2.33 Å, order 0.95"], "charges_e": ["Si +0.20"], "dipole_D": 0.0, "symmetry_number": 6}, "MoO2(SiH3)I": {"spin": "singlet", "reacting_bonds": ["Mo–Si 2.55 Å, order 0.93"], "charges_e": ["Mo +0.71"], "dipole_D": 2.09, "symmetry_number": 1}, "SiH3I": {"spin": "singlet", "reacting_bonds": ["Si–I 2.42 Å, order 1.14"], "charges_e": ["Si +0.28"], "dipole_D": 1.18, "symmetry_number": 3}}, "reaction_enthalpy_at_298_K_kJ_mol": {"ωB97M-V": 28.1, "PW6B95-D3(BJ)": 40.8, "PBE0-D3(BJ)": 41.8, "r²SCAN-D4": 50.1, "CCSD(T)": 41.5, "range": "22.0 kJ/mol, 54% of their mean size", "signs": "agree"}, "of_which_zero_point_kJ_mol": 0.4, "reaction_entropy_at_298_K_J_mol_K": 16.4, "ωB97M-V_reaction_free_energy_at_1_bar_kJ_mol": {"100 °C": 22.1, "200 °C": 20.7, "300 °C": 19.2, "400 °C": 17.8}, "paths": [{"whole_spin": "singlet", "tries": 240, "path": "The lowest found, which DFT didn't confirm whole, so it has no rate. A lower one may exist.", "stages": [{"saddle_between": "an intermediate that of the reacting bonds has only the old Mo–I and the new Mo–Si and the products' complex, by descents in DFT", "imaginary_mode_cm-1": "118i", "enthalpy_over_the_free_reactants_at_298_K_kJ_mol": {"ωB97M-V": 112.3, "PW6B95-D3(BJ)": 108.2, "PBE0-D3(BJ)": 109.2, "r²SCAN-D4": 131.6, "CCSD(T)": 122.9, "range": "23.4 kJ/mol, 20% of their mean size", "signs": "agree"}, "of_which_zero_point_kJ_mol": 7.6, "entropy_at_298_K_J_mol_K": -173.0, "parting": ["Mo–I 2.76 Å, order 0.75", "Si–Si 2.72 Å, order 0.31"], "forming": ["Mo–Si 2.52 Å, order 0.82", "Si–I 2.86 Å, order 0.55"], "charge_on_the_first_reactants_atoms_e": -0.21, "structure_Å": "Mo 0.00 0.00 0.00; I 0.75 2.39 0.90; I 0.87 -0.76 2.51; O 0.95 -0.32 -1.34; O -1.61 0.18 -0.43; Si -0.54 -2.44 0.31; H -0.91 -3.37 -0.79; H 0.79 -3.11 0.79; H -1.43 -2.76 1.47; Si 0.66 -3.61 2.45; H -0.08 -3.39 3.71; H 0.16 -4.91 1.93; H 2.13 -3.69 2.60"}], "lowest_complexes_found": [{"what": "the products' complex", "enthalpy_over_the_free_reactants_at_298_K_kJ_mol": {"ωB97M-V": 21.8, "PW6B95-D3(BJ)": 34.1, "PBE0-D3(BJ)": 36.7, "r²SCAN-D4": 59.5, "range": "37.7 kJ/mol, 99% of their mean size", "signs": "agree"}, "entropy_at_298_K_J_mol_K": -142.2, "parting": ["Mo–I 2.85 Å, order 0.52", "Si–Si 6.12 Å, order 0.00"], "forming": ["Mo–Si 2.54 Å, order 0.89", "Si–I 2.47 Å, order 0.98"], "charge_on_the_first_reactants_atoms_e": -0.11}]}], "doubts": ["Some of these results are doubtful; see the notes after them."], "notes_on_the_results": {"doubts": ["In ωB97X-D3(BJ) MoO2(SiH3)I has a singlet form at least 23 kJ/mol lower, in which a new O–Si bond has formed, so it may not last.", "On the potential the singlet saddle's descent towards the reactants stops in a strained form, about 84 kJ/mol over them. The way between the two wasn't sought, so the barrier may be higher.", "In DFT the singlet path stops at an intermediate, and the rest of the way wasn't followed, so a higher saddle may have been missed."]}, "run_times": ["search over shapes, conformers and spins, with the learned potential OrbMol-v2, 4 runs (5 to 8 atoms): 15 to 25 s each on 4 vCPUs (AMD EPYC, Intel Xeon).", "ωB97X-D3(BJ) relaxations and vibrations, and single points in four functionals, in PySCF, 2 runs (5 to 8 atoms): 438 to 623 s each on 8 vCPUs (AMD EPYC).", "ωB97X-D3(BJ) relaxations and vibrations, and single points in four functionals, in PySCF, 2 runs (5 to 8 atoms): 50 to 60 s each on 4 vCPUs (AMD EPYC).", "search for a reaction's path, with the learned potential OrbMol-v2, 2 runs (13 atoms): 367 to 505 s each on 16 vCPUs (AMD EPYC, Intel Xeon).", "ωB97X-D3(BJ) saddle search and vibrations, and single points in four functionals, in PySCF (13 atoms): 3,019 s on 16 vCPUs (AMD EPYC).", "ωB97X-D3(BJ) relaxation of a complex, its vibrations, and single points in four functionals, in PySCF (13 atoms): 1,396 s on 16 vCPUs (Intel Xeon).", "CCSD(T) in a triple-zeta basis, and MP2 in that and a quadruple-zeta one, in PySCF (13 atoms): 3,410 s on 32 vCPUs (AMD EPYC).", "CCSD(T) in a triple-zeta basis, and MP2 in that and a quadruple-zeta one, in PySCF (5 atoms): 1,362 s on 8 vCPUs (AMD EPYC).", "CCSD(T) in a triple-zeta basis, and MP2 in that and a quadruple-zeta one, in PySCF, 2 runs (5 to 8 atoms): 39 to 59 s each on 4 vCPUs (AMD EPYC).", "CCSD(T) in a triple-zeta basis, and MP2 in that and a quadruple-zeta one, in PySCF (8 atoms): 669 s on 16 vCPUs (AMD EPYC)."]}